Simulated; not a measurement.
{"formula": "LaMnOSe2", "space_group": "C2/m", "property": "magnetocrystalline anisotropy and orbital moments", "method": {"name": "r²SCAN with spin–orbit coupling, in the projected form, by second variation, summed by tetrahedra, without the spins' canting", "program": "dft", "known_error": "On 20 ferromagnetic metals in our tests, given their measured structures and orders, it had the measured easy direction for 16 and the anisotropy constant within a factor of two for 10, but another order can reverse its sign. r²SCAN has no unique form for spins that can tilt. On 60 random magnets with small cells, in the DFT code but with smearing, older PAW data and coarser k-meshes, the spin–orbit part in its multicollinear form, which we trust less, differed from the projected form's by a median of 21%, and had the other sign for 6."}, "notes": ["These values belong to the calculated collinear order, which may well not be the real one, and another order would have others.", "The anisotropy field is 2K/M, the magnetic hardness is √(K/μ₀M²), and the bound on the energy product is for a coercivity as large as that field.", "The anisotropy is for 0 K, and includes the dipolar energy. We haven't tested the orbital moments against measurements.", "An element's sites are numbered as they come in the structure.", "The remaining notes are on the crystal's structure and ground state.", "Without a U, r²SCAN can turn an insulating sulfide or selenide with moments into a metal, as r²SCAN did GaV₄S₈ in our tests, though most such metals had no gap in HSE06 either.", "r²SCAN can give a metal moments that are too large, or that the real one lacks, and can choose the wrong order."], "structure": {"cell": {"a": 11.499, "b": 3.968, "c": 8.569, "beta": 90.97}, "sites": [["La", "4i", 0.2288, 0, 0.6925], ["Mn", "2a", 0, 0, 0], ["Mn", "2d", 0, 0.5, 0.5], ["O", "4i", 0.3361, 0, 0.4429], ["Se", "4i", 0.0467, 0, 0.2975], ["Se", "4i", 0.3571, 0, 0.029]], "relaxed_in": "r²SCAN", "starting_structure": "a guess, made by putting other elements into another crystal's structure, and relaxing or resizing it with learned potentials"}, "values": {"anisotropy_constant_MJ_per_m3": 0.47, "anisotropy_energy_meV_per_magnetic_atom": 0.29, "easy_axis": "[301]", "hard_axis": "[−0.17 0 1]", "direction_is_clear_of_the_k_point_error": true, "anisotropy_field_T": 2.5, "magnetic_hardness_parameter": 1.6, "bound_on_the_energy_product_kJ_per_m3": 45, "spin_magnetisation_T": 0.48, "orbital_moments_μB": {"spins along [301]": {"La": -0.002, "Mn1": 0.021, "Mn2": 0.021, "Se2": 0.007}, "spins along b": {"La": -0.002, "Mn1": 0.02, "Mn2": -0.002, "Se2": 0.013}}}, "ground_state": {"method": "r²SCAN", "program": "dft", "energy_above_hull_meV_per_atom": 2, "magnetic_order": "ferromagnetic"}, "notes_on_the_results": {"notes": ["Spin–orbit coupling is added to the collinear state by second variation. In r²SCAN the spin moments within atomic spheres are Mn1 3.91, Mn2 3.45, Se2 −0.13 μB.", "The easiest direction is [301]. Spins along b cost 0.285 meV per magnetic atom more, and along [−0.17 0 1], the hardest, 0.618. The barrier between the first two is K = 0.47 MJ/m³, to within about 0.03 from the k-points and how they are summed.", "In meV per magnetic atom, the energy along b less that along [301] is made of +0.323 from spin–orbit coupling in second variation with smearing, −0.014 from removing the smearing and −0.023 from the dipolar fields between the atoms (without a sample's shape). Half the change in each element's spin–orbit energy is La −0.001, Mn −0.082, O −0.003, Se +0.381. That splits what two elements cause together equally between them, and would add up to the first part if second order were exact.", "Orbital moments are means over a site's atoms, projected on orthogonalised (Löwdin) atomic orbitals, in second variation, and positive where parallel to the atom's spin.", "The dipolar part is summed over the spin density of the run without spin–orbit coupling. It leaves out each atom's field on itself, taking an atom to be all the points that lie nearest to it. With touching spheres as the atoms, it would be −0.036 meV per magnetic atom, in place of −0.023.", "In its projected form, r²SCAN sees the spin density only along the direction that is being tested, so a tilt of the spins away from that direction has no exchange field. Symmetry lets the spins cant when they lie along some of these directions. The projected form leaves out the energy of that canting, which can exceed the whole anisotropy, and reverse its sign.", "The finest k-mesh has 1,920 points. The directions' energies are summed on it by tetrahedra, which have no smearing but converge more slowly with the k-mesh. The density, the spin and orbital moments and the elements' shares have a Gaussian smearing of 0.1 eV. The PAW data and the cutoff, of 594 eV, are the defaults of the DFT code."]}, "run_times": {"this_property": ["r²SCAN single point (10 atoms, 240 k-points, spin-polarised): 70 s on 8 vCPUs (Intel Xeon).", "NumPy and SciPy, dipolar sum over the spin density: 12 s on 8 vCPUs (Intel Xeon).", "r²SCAN single point with force-theorem magnetic anisotropy, continued from the converged state (10 atoms, 240 k-points, 1,920-point k-mesh for the non-self-consistent bands, spin-polarised): 12 min on 8 vCPUs (Intel Xeon).", "Together these used 1.7 vCPU-hours."]}}